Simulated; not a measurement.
{"material": "amorphous Si₅₆Ta₂₂Y₂₂ oxynitride with 23% N", "family": "silicate, aluminate and oxynitride glasses", "design": {"Al": 0, "Mg": 0, "Sr": 0, "La": 0, "Y": 22, "Sc": 0, "Ta": 22, "Ti": 0, "nitrogen": 23}, "nominal_atomic_percent": {"Si": 20.05, "Ta": 7.88, "Y": 7.88, "O": 49.44, "N": 14.77}, "method": "One small cell of this glass, which a learned potential quenched from the melt. r²SCAN in the DFT code relaxed the atoms without spin, in a cell whose volume the potential had set, and HSE06 was run on the result. A gap lies between a cell's highest filled and lowest empty levels at Γ, so tail and defect states count. The formation energy is from the elements' crystals and O₂ and N₂ molecules, with no correction. The quench is many orders of magnitude faster than any real melt's, and the glass has no hydrogen or pores, so a deposited film may be denser or lighter. This composition may crystallise, unmix or lose nitrogen when it is really melted.", "check_against_measurements": "None of these values has been checked against measurements.", "atoms_in_the_cell": {"N": 12, "O": 38, "Si": 16, "Ta": 6, "Y": 6}, "shows_crystalline_order": false, "formation_energy_ev_per_atom": -2.593, "r2scan_gap_ev": 3.01, "hse06_gap_ev": 3.971, "relaxation": {"converged": true, "steps": 11, "energy_change_ev": -0.188, "largest_force_left_ev_per_angstrom": 0.026}, "structure_from_the_learned_potential": {"cubic_cell_side_angstrom": 10.222, "positions_angstrom": {"N": [[1.666, 3.287, 7.831], [2.259, 6.981, 0.796], [10.2, 5.345, 6.546], [4.198, 8.809, 9.873], [1.914, 4.136, 1.912], [8.232, 5.891, 4.603], [7.021, 3.268, 0.052], [5.665, 4.792, 4.902], [3.722, 8.372, 2.628], [3.222, 5.91, 3.795], [9.134, 3.419, 1.633], [0.937, 0.612, 8.648]], "O": [[6.847, 10.166, 10.187], [7.764, 1.43, 7.918], [9.727, 1.388, 3.476], [10.076, 6.295, 1.881], [4.57, 1.161, 4.748], [0.216, 4.218, 4.069], [7.002, 1.581, 3.517], [1.463, 1.811, 1.109], [7.994, 10.141, 5.518], [6.092, 7.962, 1.207], [9.106, 7.978, 10.049], [3.696, 2.839, 10.062], [8.393, 3.366, 5.483], [4.744, 1.201, 2.102], [2.493, 1.244, 6.298], [2.323, 1.905, 3.534], [4.353, 3.705, 2.827], [2.2, 7.348, 8.163], [6.51, 8.017, 8.764], [0.627, 5.551, 9.13], [8.375, 8.107, 2.506], [6.149, 7.132, 6.292], [6.884, 4.682, 2.435], [9.572, 0.491, 0.455], [9.317, 8.14, 7.169], [3.394, 3.507, 5.311], [9.12, 3.837, 8.462], [5.997, 9.469, 3.496], [1.355, 7.527, 3.949], [4.396, 5.45, 7.242], [8.042, 5.874, 0.507], [6.975, 4.967, 7.489], [3.26, 8.089, 5.614], [5.288, 2.987, 7.892], [3.228, 5.261, 9.389], [10.2, 1.531, 6.296], [1.852, 9.597, 0.793], [6.057, 6.97, 3.526]], "Si": [[1.259, 1.619, 7.349], [7.805, 4.35, 1.128], [3.017, 7.593, 4.082], [3.073, 8.526, 0.908], [9.318, 4.749, 5.193], [0.324, 4.408, 7.928], [0.958, 0.562, 0.116], [5.541, 0.852, 3.491], [2.028, 6.36, 9.456], [4.111, 4.533, 4.22], [5.412, 8.175, 2.637], [5.832, 5.53, 6.435], [6.802, 5.482, 3.815], [3.128, 1.92, 4.963], [5.891, 8.845, 10.057], [8.869, 7.223, 1.26]], "Ta": [[8.737, 1.522, 5.078], [1.635, 5.97, 2.385], [0.419, 2.953, 2.58], [3.609, 3.761, 8.328], [7.242, 3.132, 8.41], [3.318, 2.594, 1.678]], "Y": [[8.327, 6.593, 8.424], [7.732, 8.127, 4.667], [8.838, 9.866, 8.676], [4.376, 7.804, 7.646], [7.811, 1.385, 1.349], [0.951, 7.435, 6.31]]}}, "structure_relaxed_by_dft": {"cubic_cell_side_angstrom": 10.222, "positions_angstrom": {"N": [[1.696, 3.279, 7.84], [2.212, 7.027, 0.744], [10.178, 5.308, 6.546], [4.225, 8.794, 9.85], [1.911, 4.182, 1.935], [8.226, 5.871, 4.607], [7.033, 3.246, 0.052], [5.645, 4.802, 4.908], [3.727, 8.34, 2.595], [3.177, 5.914, 3.818], [9.125, 3.449, 1.605], [0.935, 0.624, 8.63]], "O": [[6.871, 10.169, 10.206], [7.731, 1.437, 7.92], [9.697, 1.389, 3.41], [10.06, 6.285, 1.919], [4.604, 1.168, 4.779], [0.13, 4.106, 4.106], [7.02, 1.569, 3.551], [1.479, 1.854, 1.091], [8.065, 10.131, 5.51], [6.122, 7.992, 1.21], [9.132, 7.967, 10.068], [3.705, 2.866, 10.112], [8.326, 3.332, 5.56], [4.757, 1.205, 2.126], [2.509, 1.231, 6.284], [2.377, 1.878, 3.514], [4.338, 3.706, 2.84], [2.218, 7.332, 8.123], [6.538, 8.058, 8.749], [0.61, 5.559, 9.103], [8.409, 8.121, 2.538], [6.139, 7.135, 6.308], [6.866, 4.644, 2.445], [9.603, 0.482, 0.446], [9.312, 8.119, 7.14], [3.359, 3.507, 5.29], [9.125, 3.785, 8.453], [5.981, 9.462, 3.514], [1.347, 7.562, 3.917], [4.386, 5.452, 7.256], [8.018, 5.894, 0.523], [6.971, 4.966, 7.483], [3.257, 8.116, 5.599], [5.249, 2.978, 7.921], [3.22, 5.278, 9.408], [0.002, 1.553, 6.261], [1.897, 9.65, 0.784], [6.065, 6.965, 3.525]], "Si": [[1.271, 1.618, 7.329], [7.771, 4.366, 1.117], [3.004, 7.606, 4.077], [3.084, 8.542, 0.883], [9.259, 4.692, 5.223], [0.323, 4.383, 7.936], [0.98, 0.594, 0.104], [5.561, 0.856, 3.519], [2.008, 6.363, 9.419], [4.083, 4.553, 4.232], [5.427, 8.166, 2.631], [5.821, 5.534, 6.443], [6.795, 5.466, 3.822], [3.155, 1.915, 4.956], [5.914, 8.852, 10.053], [8.875, 7.23, 1.285]], "Ta": [[8.759, 1.528, 5.035], [1.645, 6.012, 2.345], [0.396, 2.989, 2.551], [3.608, 3.777, 8.373], [7.222, 3.125, 8.398], [3.337, 2.566, 1.723]], "Y": [[8.34, 6.588, 8.422], [7.745, 8.13, 4.68], [8.813, 9.866, 8.683], [4.388, 7.841, 7.618], [7.852, 1.345, 1.385], [0.947, 7.382, 6.286]]}}, "run_times": ["a learned potential's quench at 7 K/ps in LAMMPS, 4 melts to a run, 4 runs (399 to 400 atoms): 2,716 to 3,638 s each on 4 vCPUs (AMD EPYC, Intel Xeon).", "a learned potential's quench of 6 small cells in LAMMPS (78 atoms): 240 s on 4 vCPUs (AMD EPYC).", "r²SCAN relaxation, 6 runs (78 to 81 atoms): 41 to 125 s each on 16 vCPUs (AMD EPYC, Intel Xeon).", "r²SCAN single point, 6 runs (78 to 81 atoms): 5 to 12 s each on 16 vCPUs (AMD EPYC).", "HSE06 single point, 6 runs (78 to 81 atoms): 12 to 26 s each on 16 vCPUs (AMD EPYC)."]}